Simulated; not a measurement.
{"film": "amorphous InGaZnO₄ of low density (5.53 g/cm³)", "defect": "an added N₂ molecule", "series": "N₂ molecules in amorphous InGaZnO₄ of low density (5.53 g/cm³), from site to site", "method": "Plane-wave PAW DFT in our DFT code, at the one k-point (¼, ¼, ¼) and at the film's own fixed lattice. r²SCAN found the structures, with the middle of a smooth cutoff at 330 eV in the searches and then at 540 eV. HSE06, DD-PBE0 and HISS are single points at those structures, at 510 eV. DD-PBE0 has 1/ε∞ = 0.292 of exact exchange, by the film's calculated ε∞, and HISS is a double range-separated hybrid. An even number of electrons was relaxed without spin, and then tested for a lower magnetic state in r²SCAN, but not in the hybrids. \"HSE06, relaxed\" is no single point, but has each structure converged again in HSE06. At each charge DFT relaxed starting structures about the site. Where a first round of those gave a form of the wanted sort, with an even number of electrons, a learned potential proposed more. The lowest form of that sort was taken, which needn't be the lowest in the cell. Where hops were searched, it then settled, step by step, into any lower minimum that it reaches with its charge kept, either over less than 0.2 eV or, if that minimum is no hop away, by a way no higher than its lowest hop. The film wasn't annealed about it. Only whole, neutral N₂ was searched. The first starts lay within about 3.5 Å of the chosen O, and were followed wherever they relaxed to. No dispersion correction was added, which would lower a molecule's energy in the film. Its turning and rattling are treated as harmonic vibrations, which is crude in a wide void. A formation energy counts from the free molecule at rest. The edges are from a 2×2×2 mesh through Γ. Electrons that spread over more than a quarter of the atoms are the band's, and give no value. Atoms' charges and spins, lengths and harmonic wavenumbers are r²SCAN's, the last with all but the defect's own atoms held. A free energy adds the ideal gases, those atoms' modes and an O₂'s spin states, less the chosen O's three modes for each O of the film that those atoms include or replace, and no other change in the film's vibrations or edges. To see whether the glass itself had relaxed, each of r²SCAN's forms was undone and relaxed, which can miss a gain. A form one hop away wasn't, and may include one. It's the end of a hop that was recorded, and others may end lower. In, Ga and Zn count as bonded to O, F or N within 2.65, 2.35 and 2.5 Å, and to Cl within 0.35 more. Two anions are bonded within 2.1 Å, or 2.3 with Cl. A metal's count of O leaves out an added O₂. Its bond to O is broken or made if it passes that length by 0.15 Å on both sides. Coordinates are in Å from the middle of the defect's anions, or from the O that has most of a lone hole, as are a form's distances to the chosen site and to other forms. The film's change leaves out any atom that is added or taken out, with its bonds.", "film's_making": "The film is modelled by 8 cubic, periodic and stoichiometric cells of 168 atoms, with no surface and no hydrogen of their own. A learned potential cooled each from a melt, at 10 K/ps from 1,900 to 700 K, in a swollen box that it then released, which left it less dense, with wider voids. r²SCAN relaxed the cells to zero pressure, though a cube keeps a shear stress of about 1 GPa, and aged them: it put a vacancy (neutral, and +2) or a proton at each O, or a hydride beside each metal atom, relaxed, undid that and relaxed again, and kept any form that was over 0.04 eV lower with no O–O or metal–metal bond. A wider search can still find lower ones. A sputtered or ALD film isn't made so, and its structure may differ.", "known_errors": "At 30 sites of ten such defects in three compositions, r²SCAN's search was repeated with up to twice the starts and other random shakes. Of their 55 forms, 51 kept their energy within 0.05 eV. The other four differed by 0.3 to 0.5 eV (20 to 35% of r²SCAN's mean gap), two each way, so a search can miss a lower form. In cells four times as large, relaxed again in r²SCAN at the lower cutoff and with no new search, 55 formation energies moved by 0.13 eV, and 39 levels by 0.12 (root mean squares; both about 9% of that gap). Those of charged added O, of two holes and of two trapped electrons moved by up to 0.5. At the same structures, 16 r²SCAN levels differed in VASP by 0.04 eV, and 47 formation energies by 0.08 (root mean squares; 3 and 6% of that gap).", "lab_check": "No energy or level of this defect in an amorphous film was compared with a measurement, so those and their trends with composition are unchecked.", "cell": {"atoms": "In24 Ga24 Zn24 O96", "side_Å": 13.14, "film's_density_g/cm³": 5.53}, "site": "cell 7, site 113, an O that was chosen beside its cell's widest void", "cell's_gap_eV": {"r²SCAN": 1.52, "HSE06": 2.67, "DD-PBE0": 3.78, "HISS": 3.57, "HSE06, relaxed": 2.71}, "charges": [{"charge": "0", "starting_structures": "27", "it_is": "an N₂ molecule", "bonds": ["N–N at 1.094 Å"], "its_anions": [{"atom": "N", "its_metals_(and_how_many_O_each_has)": "none", "Bader_charge_e": -0.04}, {"atom": "N", "its_metals_(and_how_many_O_each_has)": "none", "Bader_charge_e": -0.02}], "from_the_chosen_site_Å": 2.16, "film's_change": {"furthest_move": "O by 0.52 Å", "move_over_0.5_Å": "1 O"}, "atoms_within_3.5_Å_xyz": "N 0.04 0.53 -0.14; N -0.04 -0.53 0.14; O -0.58 0.00 -2.60; O -0.62 0.26 2.62; Zn 0.49 1.72 2.35; O 1.21 -2.21 -1.87; O 2.20 1.80 1.34; O 2.59 -1.87 0.50; Ga -0.34 -1.73 -2.77; In 3.24 0.11 0.71; O -3.00 -1.35 -0.49; O 3.06 0.45 -1.42; In -3.38 0.50 0.29", "its_own_atoms'_wavenumbers_cm⁻¹": [2396, 218, 201, 167, 117, 62], "formation_energy_eV": {"r²SCAN": 0.47, "HSE06": 0.81, "DD-PBE0": 0.78, "HISS": 0.73, "HSE06, relaxed": 0.81}, "to_add_for_a_free_energy_eV": {"against": "1 bar of N₂", "100 °C": 0.55}}], "note_on_the_runs": "A run of rough relaxations has up to four, with the time of all and the steps of the longest.", "run_times": ["rough r²SCAN relaxations of a search, in our DFT code, 8 runs (168 to 170 atoms): 101 to 943 s each on 4 vCPUs (AMD EPYC, Intel Xeon).", "relaxations with a learned potential, and not DFT (170 atoms): 9 s on one shared H100.", "r²SCAN relaxation and single point, in our DFT code, 2 runs (168 to 170 atoms): 217 to 676 s each on 8 vCPUs (AMD EPYC, Intel Xeon).", "single points in HSE06, DD-PBE0, HISS, with the search for lower states, in our DFT code (170 atoms): 42 s on one H100.", "HSE06 relaxation and single point, in our DFT code (170 atoms): 38 s on one H100.", "r²SCAN force constants by finite differences, in our DFT code, 2 runs (168 to 170 atoms): 221 to 541 s each on 8 vCPUs (AMD EPYC).", "the molecule N₂ in each method, with its modes, in our DFT code (2 atoms): 175 s on 8 vCPUs (AMD EPYC).", "rough r²SCAN relaxations of a search, in our DFT code (168 atoms): 57 s on 8 vCPUs (AMD EPYC).", "single points in HSE06, DD-PBE0, HISS, with the search for lower states, in our DFT code (168 atoms): 45 s on one H200.", "HSE06 relaxation and single point, in our DFT code (168 atoms): 27 s on one H200.", "single points in r²SCAN, HSE06, DD-PBE0, HISS, with the search for lower states, in our DFT code (168 atoms): 142 s on one H200.", "single points in HSE06, with the search for lower states, in our DFT code (168 atoms): 36 s on one H200."]}